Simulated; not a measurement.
{"series": "Diffusion of P along grain boundaries of Co (hcp)", "what_changes": "the boundary", "about": "These values are gathered from the members' own records, and the series may have further members that aren't given here. A pair of members is compared in the methods that have both. The methods disagree on it if two put it in opposite orders, each by more than any stated margin, and it's otherwise too close to tell if one is within that margin. Signs are counted likewise. A percentage is null where the mean size is within the margin. Agreement between methods doesn't show that they're right.", "quantities": [{"quantity": "activation energy in the easiest direction, in eV", "methods_and_checks": ["Each activation energy counts from the lowest state in its own cell, so a boundary that binds the mover can have a higher one than the crystal and still carry more. H, B, C, N and O were made to travel only as interstitials. This sort missed its lab check, of activation energies in metals. Differences between guests in one metal were off by 0.41 eV, or 148% of their measured size. Differences between metals' self-diffusion were off by 0.50 eV, or 54% of their measured size. Most guests' measurements are of the triple product, which includes segregation, and were compared with the route's top over the guest in the perfect crystal. The median of three of our higher-energy boundaries stood for a polycrystal. Each was taken in its easiest direction, though a real polycrystal needs the harder ones too."], "members": [{"member": "(10-11)[1-210] symmetric tilt boundary"}, {"member": "(10-13)[1-210] symmetric tilt boundary"}, {"member": "(11-22)[1-100] symmetric tilt boundary"}, {"member": "Σ7 (21-30)[0001] symmetric tilt boundary"}]}, {"quantity": "segregation energy of the lowest state, in eV (negative where it's bound)", "methods_and_checks": ["Each activation energy counts from the lowest state in its own cell, so a boundary that binds the mover can have a higher one than the crystal and still carry more. H, B, C, N and O were made to travel only as interstitials. This sort missed its lab check, of activation energies in metals. Differences between guests in one metal were off by 0.41 eV, or 148% of their measured size. Differences between metals' self-diffusion were off by 0.50 eV, or 54% of their measured size. Most guests' measurements are of the triple product, which includes segregation, and were compared with the route's top over the guest in the perfect crystal. The median of three of our higher-energy boundaries stood for a polycrystal. Each was taken in its easiest direction, though a real polycrystal needs the harder ones too."], "members": [{"member": "(10-11)[1-210] symmetric tilt boundary"}, {"member": "(10-13)[1-210] symmetric tilt boundary"}, {"member": "(11-22)[1-100] symmetric tilt boundary"}, {"member": "Σ7 (21-30)[0001] symmetric tilt boundary"}]}, {"quantity": "activation energy in the easiest direction less the perfect crystal's, in eV", "methods_and_checks": ["Each activation energy counts from the lowest state in its own cell, so a boundary that binds the mover can have a higher one than the crystal and still carry more. H, B, C, N and O were made to travel only as interstitials. This sort missed its lab check, of activation energies in metals. Differences between guests in one metal were off by 0.41 eV, or 148% of their measured size. Differences between metals' self-diffusion were off by 0.50 eV, or 54% of their measured size. Most guests' measurements are of the triple product, which includes segregation, and were compared with the route's top over the guest in the perfect crystal. The median of three of our higher-energy boundaries stood for a polycrystal. Each was taken in its easiest direction, though a real polycrystal needs the harder ones too."], "members": [{"member": "(10-11)[1-210] symmetric tilt boundary"}, {"member": "(10-13)[1-210] symmetric tilt boundary"}, {"member": "(11-22)[1-100] symmetric tilt boundary"}, {"member": "Σ7 (21-30)[0001] symmetric tilt boundary"}]}, {"quantity": "activation energy of that mover's dilute flux in the easiest direction less the perfect crystal's, in eV (with the segregation energy counted)", "methods_and_checks": ["Each activation energy counts from the lowest state in its own cell, so a boundary that binds the mover can have a higher one than the crystal and still carry more. H, B, C, N and O were made to travel only as interstitials. This sort missed its lab check, of activation energies in metals. Differences between guests in one metal were off by 0.41 eV, or 148% of their measured size. Differences between metals' self-diffusion were off by 0.50 eV, or 54% of their measured size. Most guests' measurements are of the triple product, which includes segregation, and were compared with the route's top over the guest in the perfect crystal. The median of three of our higher-energy boundaries stood for a polycrystal. Each was taken in its easiest direction, though a real polycrystal needs the harder ones too."], "members": [{"member": "(10-11)[1-210] symmetric tilt boundary"}, {"member": "(10-13)[1-210] symmetric tilt boundary"}, {"member": "(11-22)[1-100] symmetric tilt boundary"}, {"member": "Σ7 (21-30)[0001] symmetric tilt boundary"}]}]}